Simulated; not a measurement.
{"film": "amorphous Ga–Sn oxide (Ga:Sn = 1:1)", "atoms_in_a_cell": {"Ga": 28, "Sn": 28, "O": 98}, "method": "Plane-wave PAW calculations in our DFT code, on periodic amorphous cells of 52 to 72 metal atoms, which a learned potential quenched and r²SCAN relaxed. The other methods are single points there, and the nuclei are at rest. DD-PBE0 has 1/ε∞ of exact exchange, and HISS is a double range-separated hybrid. DD-RSH-CAM has Thomas and Fermi's range here, counting any filled outer d shells, which isn't fitted to ε(q) as the published method's is. In the gaps that share is 0.279 and that range 1.29 Å⁻¹, while for ε∞ DD-PBE0's share is 1.11 over r²SCAN's ε∞ of the cell. The structures are from the one k-point (¼, ¼, ¼), and the levels and masses from a 2×2×2 mesh that includes Γ. Permittivities are by perturbation theory, with the field on a shifted 2×2×2 mesh in r²SCAN, and at that one k-point in DD-PBE0, which lowered a hybrid's ε∞ by 1% in a cell of InGaZnO₄. The middle of the smooth cutoff is at 540 eV, or 510 in the hybrids and 570 in TASK, and the ageing's trials were at 330.", "film's_making": "The film is modelled by 6 cubic and periodic cells of 154 atoms, with no surface and no hydrogen of their own. They're fully oxidised (Ga at +3, Sn at +4), so no cation dopes them, and they have no carriers. A learned potential cooled each from a melt, at 30 K/ps from 1,900 to 700 K, at no pressure. Its cations began mixed at random, and cells so small can't show whether they would separate. r²SCAN relaxed the cells to zero pressure, though a cube keeps a shear stress, mostly of 1 to 2 GPa, and aged them: it put a vacancy (neutral, and +2) or a proton at each O, or a hydride beside each metal atom, relaxed, undid that and relaxed again, and kept forms that were over 0.04 eV lower with no O–O or metal–metal bond. A wider search can still find lower ones. A sputtered or ALD film isn't made so, and its structure may differ.", "definitions": "The gap is from the highest filled level to the lowest empty one. The former is a localised tail state, so it isn't a Tauc gap. An edge's zero is the electrostatic potential within 0.5 Å of the O nuclei, less the free atom's, as a mean. It depends on the PAW datasets, so only changes between films in one method mean anything. Those aren't band offsets, since the zero moves with O's neighbours, as a core level does. The mass is the mean of three at the conduction band's minimum, with no carriers. The ions' part is harmonic and at fixed strain, and one soft mode can raise it greatly, so a film's is its cells' median. A metal atom is bonded to each O within 2.4 Å for Ga and 2.6 Å for Sn. The number of atoms that a state is spread over is the inverse of the sum of their shares' squares. Bragg strength is the mean of the three largest |⟨exp(ik·r)⟩|², and crystal-like atoms are counted by Steinhardt's q₆, each for the more ordered of the cations and the anions. A cell that passed 0.35 or 25% was dropped.", "known_errors": "The following tests are of the same methods in amorphous In–Ga–Zn oxides, and not in this film. In one cell of InGaZnO₄, Γ alone gave gaps within 0.05 eV (1.1%) of this mesh's in r²SCAN, TASK, HSE06, PBE0, DD-RSH-CAM and G₀W₀, and finer meshes raised r²SCAN's ε∞ by 0.4%. G₀W₀'s gap there, at Γ, was 21% wider from HSE06 than from r²SCAN. Before any ageing, eight cells of InGaZnO₄ that were three times as large had mean gaps at Γ 11 ± 4% narrower in r²SCAN and 7 ± 2% in HSE06 than eight of 168 atoms (with standard errors). So the gap isn't converged in size, probably since a larger cell holds a deeper tail state. In r²SCAN those cells were 1.3 ± 0.8% denser, and their mean bonds 0.1 to 0.2% longer. For ten cells drawn at random across the films, r²SCAN in VASP (at 600 eV, with its own PAW datasets) gave gaps at Γ 1.2 to 2.7% narrower than our DFT code's, and pressures of 0.8 to 1.1 GPa, which our DFT code's stiffnesses turn into 0.8 to 1.2% more volume. With harder datasets, at 750 eV and Γ alone, one of them had −0.6 GPa.", "lab_check": "Measured amorphous oxides with Sn, Si or Mg were compared with the nearest of our films, or with a mean of two. Films with W, Al, Hf or any other added cation weren't checked, nor were any masses, edges or permittivities. Four densities, of In–Si and In–Sn oxides, were 7.2% off in r²SCAN (root mean square), and their changes by 60% of the measured ones, which misses our bars of 5 and 50%. In–Si's three were 5 to 9% too high and In–Sn's 4% too low, but they were measured in different ways. With no bar set, ours were 16 and 21% denser than an ALD Sn–Zn oxide and SnO₂ from solution. The peaks of nine In–O, Sn–O and Zn–O bond lengths were 0.8% off (root mean square), within our bar of 2%. Against six measured gaps of oxides with Sn or Mg, HSE06's were 17 to 45% too narrow (31% on average), which misses our bar of 15%, r²SCAN's 63% and TASK's 36%, while DD-RSH-CAM's were on average 18% too wide. HISS's and DD-PBE0's were 12 and 15% off, either way (root mean squares). No method gave the changes from film to film better than guessing none, though the papers' ways of reading a gap differ by about as much as their films do. A measured gap is an extrapolated onset, which leaves out the tail states that set these.", "cell": 4, "structure_in_r²SCAN": {"cube's_side_Å": 12.3289, "positions_Å": ["Ga 5.288 11.124 7.112", "Ga 7.447 11.700 9.610", "Ga 7.394 6.115 4.392", "Ga 9.659 1.624 6.562", "Ga 6.262 1.589 11.372", "Ga 6.162 8.720 10.363", "Ga 7.029 9.154 5.025", "Ga 1.567 9.540 2.167", "Ga 11.397 7.393 4.117", "Ga 10.089 4.593 11.399", "Ga 9.801 4.765 5.783", "Ga 5.306 5.925 11.893", "Ga 3.165 6.008 9.736", "Ga 1.984 3.135 8.700", "Ga 10.593 11.483 9.277", "Ga 4.121 10.480 3.335", "Ga 2.064 3.269 5.789", "Ga 9.346 7.667 6.662", "Ga 8.125 6.596 9.262", "Ga 7.044 3.075 5.769", "Ga 11.085 3.769 8.524", "Ga 7.242 12.214 4.748", "Ga 0.044 9.922 6.959", "Ga 9.322 10.924 6.766", "Ga 11.244 11.368 0.162", "Ga 9.384 1.120 2.474", "Ga 8.011 3.152 9.120", "Ga 0.552 5.711 10.551", "Sn 12.002 8.550 9.928", "Sn 0.363 6.298 6.868", "Sn 9.573 1.559 11.760", "Sn 4.201 0.902 8.809", "Sn 3.153 9.344 9.213", "Sn 1.409 4.935 3.436", "Sn 8.705 9.001 2.512", "Sn 12.008 1.641 3.942", "Sn 1.681 11.966 10.433", "Sn 2.035 0.394 1.179", "Sn 0.098 0.877 7.556", "Sn 11.553 10.730 3.864", "Sn 2.319 8.525 4.939", "Sn 10.167 4.545 2.581", "Sn 5.123 7.565 7.389", "Sn 4.923 11.106 11.801", "Sn 0.586 3.221 0.791", "Sn 6.861 11.365 1.960", "Sn 8.180 6.725 0.281", "Sn 2.412 12.282 5.633", "Sn 5.217 7.988 2.256", "Sn 6.992 3.631 1.674", "Sn 3.787 3.106 0.956", "Sn 4.790 1.550 3.592", "Sn 5.544 4.169 8.586", "Sn 4.606 5.628 5.077", "Sn 11.605 8.201 0.761", "Sn 2.403 6.474 0.607", "O 3.447 7.449 8.604", "O 6.627 7.278 11.357", "O 5.284 3.305 2.734", "O 2.233 3.664 2.074", "O 6.339 7.575 5.868", "O 0.077 12.171 9.317", "O 6.760 5.265 0.558", "O 8.454 2.381 1.106", "O 8.619 0.171 5.980", "O 7.868 0.841 10.699", "O 6.738 2.844 7.530", "O 11.329 4.760 10.034", "O 0.739 12.241 4.378", "O 0.916 5.083 12.314", "O 3.174 8.763 3.009", "O 0.142 2.602 8.616", "O 10.412 9.062 3.608", "O 8.971 6.125 10.878", "O 1.610 4.562 7.101", "O 3.795 4.908 0.115", "O 1.296 8.581 6.713", "O 2.344 1.392 9.526", "O 9.029 3.213 10.726", "O 10.319 2.605 3.168", "O 2.169 2.158 12.293", "O 4.574 9.525 7.702", "O 5.688 2.835 0.265", "O 0.570 12.193 12.133", "O 11.319 9.662 11.595", "O 9.503 7.406 8.448", "O 7.141 7.893 1.602", "O 8.830 10.950 8.674", "O 6.050 12.163 8.454", "O 6.252 1.577 5.004", "O 9.599 8.014 0.933", "O 8.126 4.726 3.028", "O 6.690 10.440 10.758", "O 0.717 9.242 3.911", "O 12.121 4.357 2.280", "O 1.367 9.669 9.988", "O 2.981 11.576 12.019", "O 8.565 9.299 6.276", "O 0.717 3.331 4.525", "O 3.776 1.264 1.836", "O 1.803 1.697 6.761", "O 4.866 0.595 10.684", "O 3.140 1.556 4.633", "O 4.884 5.478 10.056", "O 6.329 2.876 9.971", "O 0.518 1.500 2.054", "O 11.038 10.551 5.859", "O 7.468 4.965 8.776", "O 5.226 10.109 1.325", "O 3.929 2.928 8.289", "O 7.790 10.477 3.732", "O 10.571 0.120 3.630", "O 1.960 4.635 9.749", "O 6.156 0.103 0.434", "O 1.334 8.336 0.805", "O 10.178 0.406 0.970", "O 3.222 11.339 9.251", "O 4.422 9.292 10.769", "O 2.434 6.348 2.571", "O 2.485 11.148 2.354", "O 11.149 7.540 6.021", "O 4.017 0.115 6.908", "O 2.197 6.938 10.974", "O 8.548 6.069 5.987", "O 6.590 7.805 8.812", "O 3.662 7.308 5.726", "O 1.106 11.478 6.984", "O 5.333 11.939 3.400", "O 0.913 6.505 4.850", "O 11.731 7.012 2.356", "O 7.692 0.640 3.014", "O 11.757 7.137 11.312", "O 0.377 6.924 8.812", "O 11.972 10.342 1.762", "O 11.118 2.977 12.196", "O 6.421 10.855 5.786", "O 10.579 5.516 4.259", "O 8.455 10.486 1.198", "O 9.580 2.728 8.160", "O 11.144 4.895 7.048", "O 11.411 1.755 5.927", "O 6.353 4.627 5.103", "O 10.515 0.188 7.695", "O 11.306 9.779 8.516", "O 5.508 9.222 3.781", "O 9.621 5.213 0.789", "O 8.906 3.124 5.590", "O 3.187 10.483 5.044", "O 4.347 7.287 0.615", "O 5.546 6.341 3.439", "O 4.853 5.519 7.202", "O 8.106 7.781 4.011", "O 3.119 4.401 4.704", "O 10.321 12.162 10.939"], "greatest_shear_stress_from_being_held_cubic_GPa": 2.9}, "network_in_r²SCAN": {"percent_of_atoms_by_their_number_of_bonds": {"Ga": {"4": 36, "5": 46, "6": 18}, "Sn": {"5": 21, "6": 79}, "O": {"2": 4, "3": 89, "4": 7}}, "bonds'_quartiles_Å": {"Ga–O": [1.856, 1.899, 1.97], "Sn–O": [2.025, 2.059, 2.117]}, "percent_of_linked_polyhedra_that_share": {"a corner": 78, "an edge": 20, "a face": 1}, "radius_of_a_cell's_widest_void_to_the_nuclei_Å": 2.7, "Bragg_strength": 0.18, "percent_of_crystal-like_atoms": 4, "mean_Bader_charges_e": {"Ga": 1.99, "Sn": 2.57, "O": -1.3}}, "edge_states_in_HSE06": {"highest_filled": {"atoms_that_it_is_spread_over": 9, "percent_on": {"Ga": 2, "Sn": 2, "O": 96}}, "lowest_empty": {"atoms_that_it_is_spread_over": 122, "percent_on": {"Ga": 15, "Sn": 31, "O": 55}}}, "warnings_on_these_values": ["permittivities: soft_polar_mode", "DD-PBE0's ε∞: coarse_field_mesh"], "values": {"gap, in eV": {"r²SCAN": 1.5, "TASK": 2.4, "HSE06": 2.56, "HISS": 3.58, "DD-PBE0": 3.56, "DD-RSH-CAM": 4.34}, "valence edge against a reference at the O atoms, in eV": {"r²SCAN": -10.14, "TASK": -10.67, "HSE06": -10.92, "HISS": -11.99, "DD-PBE0": -11.55, "DD-RSH-CAM": -12.31}, "conduction edge against a reference at the O atoms, in eV": {"r²SCAN": -8.64, "TASK": -8.27, "HSE06": -8.36, "HISS": -8.41, "DD-PBE0": -7.99, "DD-RSH-CAM": -7.97}, "electron's effective mass, in m₀": {"r²SCAN": 0.246, "TASK": 0.3, "HSE06": 0.262}, "optical permittivity ε∞": {"r²SCAN": 4.01, "DD-PBE0": 3.65}, "ions' part of the static permittivity": {"r²SCAN": 9.5}, "density, in g/cm³": {"r²SCAN": 6.06}, "mean Ga–O bond, in Å": {"r²SCAN": 1.932}, "mean Sn–O bond, in Å": {"r²SCAN": 2.079}, "mean number of bonds of Ga": {"r²SCAN": 4.82}, "mean number of bonds of Sn": {"r²SCAN": 5.79}, "mean number of bonds of O": {"r²SCAN": 3.03}}, "ageing_in_r²SCAN": {"trials": 350, "distinct_lower_forms_found,_summed_over_their_rounds": 0, "lower_forms_taken": 0, "each_cell's_fall_in_energy_eV": [0.0], "like_trials_afterwards_at_random_sites": 24, "falls_of_over_0.04_eV_in_those": []}, "note_on_the_runs": "A run of the ageing, or of its test, holds up to about 50 relaxations, of which only the longest gives the steps and atoms below. A figure in a warning there is one run's.", "run_times": ["anneals by molecular dynamics, and relaxations with a learned potential, and not DFT, 3 runs (154 atoms): 132 to 997 s each on one shared H100.", "r²SCAN relaxation of the atoms and the volume, in our DFT code (154 atoms): 98 s on 16 vCPUs (Intel Xeon).", "rough r²SCAN relaxations that age the cell, in our DFT code, 117 runs (153 to 155 atoms): 185 to 2,039 s each on 8 vCPUs (AMD EPYC, Intel Xeon).", "permittivities by perturbation theory, in r²SCAN and then DD-PBE0, in our DFT code (154 atoms): 73 s on one H100.", "single points in r²SCAN, TASK, HSE06, HISS, DD-PBE0, DD-RSH-CAM, with the search for lower states, in our DFT code (154 atoms): 161 s on one H100.", "effective masses by perturbation theory, in r²SCAN, TASK and HSE06, in our DFT code (154 atoms): 20 s on one H100.", "r²SCAN relaxations that test the cell's ageing, in our DFT code (153 atoms): 2,123 s on 16 vCPUs (AMD EPYC 9755)."]}